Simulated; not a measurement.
{"formula": "LuCmTe3", "space_group": "Cmcm", "property": "Bader charges", "method": {"name": "r²SCAN+rVV10, with Bader's analysis of the density", "program": "our DFT code", "known_error": "In our tests on over 100 crystals, our DFT code's and VASP's mean charges of an element differed by 0.01 e in the median, and by about 0.3 e at most, in perchlorates, where our DFT code's match a calculation with all the electrons."}, "notes": ["A Bader charge is not an oxidation state: in a salt it's usually smaller, and in an alloy it also counts how the atoms share the space.", "Our own script averages the atoms' charges, and gives any maximum of the density on a bond between two like atoms of a non-metal or metalloid to those atoms.", "The values leave out spin–orbit coupling.", "The remaining notes are on the crystal's structure and ground state.", "Nearly all the compounds of Cm from which the hull is built are copies of like elements' compounds, so a missing competing phase is likelier than usual.", "The ground state's band edges weren't searched for again with spin–orbit coupling, so its gap with that may be too wide. The ground state's two gaps alone don't show whether spin–orbit coupling has inverted the bands.", "With spin–orbit coupling a gap in r²SCAN+rVV10 is usually too narrow, unless the bands are inverted, so it needn't be nearer the real one than the gap without.", "r²SCAN+rVV10 can choose the wrong magnetic order, or give one to a crystal that really has none."], "caution": "The crystal's structure or ground state is in some doubt; see the notes after the results.", "values": {"mean_charges_e": {"Lu": 1.79, "Cm": 1.65, "Te": -1.15}, "mean_basin_volumes_Å3": {"Lu": 15.6, "Cm": 22.1, "Te": 39.7}}, "structure": {"cell": {"a": 4.231, "b": 13.953, "c": 10.622}, "sites": [["Lu", "4a", 0, 0, 0], ["Cm", "4c", 0, 0.2486, 0.25], ["Te", "4c", 0, 0.9112, 0.25], ["Te", "8f", 0, 0.3544, 0.5626]], "relaxed_in": "r²SCAN+rVV10", "starting_structure": "a guess, made by putting other elements into another crystal's structure, with its cell estimated from like compounds, by learned potentials and a fit to DFT's volumes"}, "ground_state": {"method": "r²SCAN+rVV10", "program": "our DFT code", "energy_above_hull_meV_per_atom": 14, "magnetic_order": "antiferromagnetic", "kind_of_order_is_decided_in_this_method": false}, "notes_on_the_results": {"notes": ["The remaining notes are on the crystal's structure and ground state.", "The magnetic order is undecided, since the lowest states are too close to rank with confidence.", "The gap depends on the order: in r²SCAN+rVV10 and on the same k-points, another state, with a net moment of 7.0 μB per formula unit, has a gap that is 0.07 eV narrower.", "In r²SCAN+rVV10, a gap as narrow as this crystal's is often half the real one, or less."]}, "run_times": {"this_property": ["Our DFT code, r²SCAN+rVV10 single point with Bader charges (20 atoms, 72 k-points, spin-polarised): 94 s on 16 vCPUs (Intel Xeon)."]}}